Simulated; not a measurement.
{"series": "Adsorption of EtOH on hydroxylated HfO₂", "what_changes": "its form and face", "about": "These values are gathered from the members' own records, and the series may have further members that aren't given here. A pair of members is compared in the methods that have both. The methods disagree on it if two put it in opposite orders, each by more than any stated margin, and it's otherwise too close to tell if one is within that margin. Signs are counted likewise. A percentage is null where the mean size is within the margin. Agreement between methods doesn't show that they're right.", "quantities": [{"quantity": "adsorption energy, in eV", "methods_and_checks": ["Plane-wave PAW DFT, with one adsorbate in a periodic slab's cell. A learned potential proposed the poses, r²SCAN+rVV10 relaxed the best, and the other functionals took its lowest structure, which they relaxed again on metals and left as it was elsewhere, so another form may be lower in them. Each value is for the lowest structure found in which the adsorbate stays whole, counted from the clean slab and the free adsorbate, and is negative for binding. A member that reacted in every start, or in effect in its lowest structure, is missing. Reactions weren't searched for and no barrier was calculated, so a member with no remark on a lower product may be only metastable too. Members can also differ in their cell, as each one's coverage shows, and unlike surfaces in their slab's thickness and in how fully they're ended."], "members": [{"member": "hydroxylated monoclinic HfO₂(-111), with 2.3 terminal OH and 2.3 bridging OH per nm²", "note": "0.8 per nm²; O bonded to the surface's Hf at 2.28 Å, hydrogen-bonded; its class is unchecked against measurements", "r²SCAN+rVV10": -1.49, "rev-vdW-DF2": -1.31, "RPBE-D3": -1.2, "HSE06-D3": -1.44, "ωB97M-V": -1.51}, {"member": "hydroxylated monoclinic HfO₂(001), with 7.6 bridging OH per nm²", "note": "0.9 per nm²; O bonded to the surface's Hf at 2.35 Å, hydrogen-bonded; its class is unchecked against measurements", "r²SCAN+rVV10": -1.22, "rev-vdW-DF2": -1.04, "RPBE-D3": -0.95, "HSE06-D3": -1.13, "ωB97M-V": -1.23}, {"member": "amorphous HfO₂ with 6.7 OH per nm²", "note": "0.8 per nm²; O bonded to the surface's Hf at 2.40 Å, reaching below the outermost atoms; its class is unchecked against measurements", "r²SCAN+rVV10": -1.13, "rev-vdW-DF2": -0.95, "RPBE-D3": -0.94, "HSE06-D3": -1.1, "ωB97M-V": -1.17}], "agreement": {"margin": 0.05, "all methods": {"on_each_member's_sign": {"agree": 3, "disagree": 0}, "on_each_pair's_order": {"agree": 2, "disagree": 0, "too_close_to_tell": 1}}, "rev-vdW-DF2 against r²SCAN+rVV10": {"on_each_member's_sign": {"agree": 3, "disagree": 0}, "on_each_pair's_order": {"agree": 3, "disagree": 0}, "mean_difference": 0.18, "mean_absolute_difference_as_percent_of_the_mean_size": 14.1, "mean_absolute_difference_in_changes_between_members_as_percent_of_their_mean_size": 0.0}, "RPBE-D3 against r²SCAN+rVV10": {"on_each_member's_sign": {"agree": 3, "disagree": 0}, "on_each_pair's_order": {"agree": 2, "disagree": 0, "too_close_to_tell": 1}, "mean_difference": 0.25, "mean_absolute_difference_as_percent_of_the_mean_size": 19.5, "mean_absolute_difference_in_changes_between_members_as_percent_of_their_mean_size": 27.8}, "HSE06-D3 against r²SCAN+rVV10": {"on_each_member's_sign": {"agree": 3, "disagree": 0}, "on_each_pair's_order": {"agree": 2, "disagree": 0, "too_close_to_tell": 1}, "mean_difference": 0.0567, "mean_absolute_difference_as_percent_of_the_mean_size": 4.4, "mean_absolute_difference_in_changes_between_members_as_percent_of_their_mean_size": 16.7}, "ωB97M-V against r²SCAN+rVV10": {"on_each_member's_sign": {"agree": 3, "disagree": 0}, "on_each_pair's_order": {"agree": 3, "disagree": 0}, "mean_difference": -0.0233, "mean_absolute_difference_as_percent_of_the_mean_size": 1.8, "mean_absolute_difference_in_changes_between_members_as_percent_of_their_mean_size": 8.3}}}]}